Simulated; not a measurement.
{"material": "Ia-3 La₂O₃(110) on Fm-3m PbS(110)", "family": "junctions of semiconductors and insulators", "design": {"substrate": "PbS", "film": "La2O3 Ia-3", "fit": 1}, "method": "One abrupt interface between two stoichiometric slabs in vacuum, at 0 K, with the film strained to the substrate. Indices are on the axes of each space group's standard setting. Each crystal was relaxed beforehand in r²SCAN+rVV10 in VASP. The learned potential PET-MAD ranked its faces and endings, and with D3 chose the arrangement, and but for magnetic metals and some other magnets set the film's thinning and inner displacements and each slab's far face, which DFT holds as they are. r²SCAN+rVV10 in our DFT code (PAW, 480 eV, dipole correction) relaxed up to 6 Å on each side of the interface, and the same atoms of each slab alone, for up to three pairs of endings. The values are those of the pair with the highest work of separation less the cost of its two cuts, which is the potential's less what the bare slabs gain in DFT. Band edges are those of the unstrained bulk crystals in HSE06, plus any spin–orbit shift, lined up by the atoms' potentials in each slab's middle, and followed to the interface along any field there. The spin–orbit shifts of PbS are HSE06's own, on that build. They're how far the whole zone's edges move, against the mean potential, when the coupling is turned on. The spin–orbit shifts of La₂O₃ are from r²SCAN in VASP.", "check_against_measurements": {"summary": "The valence offsets were compared with published measurements on 103 pairs, whatever face was measured, and the conduction offsets on 40, many of them derived from measured gaps. They were 0.91 and 0.93 eV off (root mean square). Half of the valence offsets were within 0.38 eV, but 19 missed by over 1 eV, and the worst by 3.9 eV. Sorted afterwards, those with a face that is said to be made neutral by a partly filled plane, or with a warning of a field, did no better than predicting no change, and those with a gap of over 6 eV were about 1.2 eV off. The work and the dipole are unchecked. About a fifth of the library was added after this comparison: most of its magnets, ordered alloys and semimetals, every crystal of over 24 atoms, and those with Pr, Nd or a noble gas.", "properties": {"valence offset": {"bar": "missed, with a mean error in a change of 0.92 eV, against a bar of 0.35 and 1.76 for predicting no change", "least_change_taken_as_resolved": "0.95 eV"}, "conduction offset": {"bar": "missed, with a mean error in a change of 0.70 eV, against a bar of 0.35 and 1.42 for predicting no change", "least_change_taken_as_resolved": "0.95 eV"}}}, "known_limit": "Our DFT code often warns that a k-mesh, which is shifted off Γ, lacks the crystal's symmetry. For 107 bulk crystals with that warning, the HSE06 gaps were within 0.1 eV of VASP's. Its effect on the slabs is untested.", "warnings": ["Only those faces of La₂O₃ that have small cells were tried, so it may have one of lower energy.", "Nothing tests how far the two crystals would react in time, or whether this interface could be grown. Other faces, endings or oxygen contents can give very different values."], "caution": "Some of these results are doubtful; see the notes after them.", "substrate": {"formula": "PbS", "space_group": "Fm-3m", "lattice_lengths_A": [5.944, 5.944, 5.944], "face": "(110)", "cells_in_the_ending": 1, "outer_planes_before_relaxing": "PbS, PbS at 2.1 Å", "on_the_relaxed_bare_face": "each element's outermost atom lies at a depth of 0.0 Å for Pb and 0.1 Å for S", "hse06_gap_eV": 0.3, "r2scan_rvv10_gap_without_spin_orbit_coupling_eV": 0.59, "spin_orbit_coupling_included": true, "bare_ionisation_energy_eV": 4.58, "bare_electron_affinity_eV": 4.28}, "film": {"formula": "La2O3", "space_group": "Ia-3", "lattice_lengths_A": [11.335, 11.335, 11.335], "face": "(110)", "cells_in_the_ending": 1, "outer_planes_before_relaxing": "La₃O₄, LaO₂ at 0.4 Å, LaO₃ at 2.0 Å, La₃O₃ at 2.4 Å", "on_the_relaxed_bare_face": "each element's outermost atom lies at a depth of 0.0 Å for O and 0.1 Å for La", "note": "The lattice lengths are the unstrained crystal's, and the bare levels the strained film's.", "hse06_gap_eV": 4.91, "r2scan_rvv10_gap_without_spin_orbit_coupling_eV": 3.78, "spin_orbit_coupling_included": true, "bare_ionisation_energy_eV": 5.22, "bare_electron_affinity_eV": 0.31}, "fit": "1 cell of La₂O₃(110) on 4 of PbS(110), with [1-11] along [1-1-1], in 99.9 Å² and 188 atoms; the film is strained by +4.9% and +4.9% in the plane and −4.1% along its normal", "values": {"valence_offset_eV": -2.26, "conduction_offset_eV": 2.35, "work_of_separation_J_per_m2": 0.98, "shortest_distance_across_A": 2.23, "interface_dipole_eV": -1.63, "alignment": "straddling (type I), with the lower conduction edge in PbS and the higher valence edge in PbS"}, "standard_errors": {}, "definitions": {"valence_offset_eV": "The film's valence edge less the substrate's.", "conduction_offset_eV": "The film's conduction edge less the substrate's.", "work_of_separation_J_per_m2": "The energy to part the interface into two relaxed slabs, with the film still strained.", "shortest_distance_across_A": "The shortest distance between an atom of the substrate and one of the film.", "interface_dipole_eV": "How far joining raises the film's levels against the substrate's, from where a common vacuum level puts them."}, "search": ["the learned potential PET-MAD, with D3's dispersion, relaxed 32 placings of 2 pairs of endings, and has a work of separation of 0.96 J/m² for this one", "PbS ends, before relaxing and in one cell of its face, in PbS, PbS at 2.1 Å", "La₂O₃ ends, before relaxing and in one cell of its face, in La₃O₄, LaO₂ at 0.4 Å, LaO₃ at 2.0 Å, La₃O₃ at 2.4 Å"], "other_endings": ["in the same DFT with La₂O₃ ending in LaO₃, La₃O₃ at 0.4 Å, La₃O₄ at 2.2 Å, LaO₂ at 2.5 Å, which ranks 0.03 J/m² behind: valence offset −2.51 eV, conduction offset +2.10 eV, dipole −1.78 eV and work of separation 0.94 J/m², with a bare ionisation energy of 5.32 eV for La₂O₃ and O–Pb nearest across (its joined cell's furthest atom, of O, moved 2.23 Å; less sure, for a rearranged joined cell)"], "bonding": "shortest distance across 2.23 Å (O–Pb, the film's atom first); contacts within 1.17 times their covalent radii and 0.7 Å of both atoms' shortest: O–Pb 4.0 per nm² at 2.23–2.35 Å, La–S 7.0 per nm² at 3.03–3.23 Å", "structure": {"cell_A": [[8.407, 5.944, 0.0], [-8.407, 5.944, 0.0], [0.0, 0.0, 53.76]], "symbols": "Pb S Pb S Pb S Pb S Pb S Pb S Pb S Pb S Pb S Pb S Pb S Pb S Pb S Pb S Pb S Pb S Pb S Pb S Pb S Pb S Pb S Pb S Pb S Pb S Pb S Pb S Pb S Pb S Pb S Pb S Pb S Pb S Pb S Pb S Pb S Pb S Pb S Pb S Pb S Pb S Pb S Pb S Pb S Pb S O La O O La La O O La O La O O O La La O O O La O La O O La La O O La O La O O O La La O O O La O La O O La La O O La O La O O O La La O O O La O La O O La La O O La O La O O O La La O O O La O La O O La La O O La O La O O O La La O O O La", "substrate_atoms": 88, "positions_from_the_learned_potential_A": [[-4.2, 6.17, 6.59], [-4.21, 8.83, 6.66], [-2.1, 8.96, 8.51], [-2.1, 5.98, 8.44], [-4.2, 6.03, 10.81], [-4.2, 8.81, 10.84], [-2.1, 8.92, 12.83], [-2.1, 5.94, 12.83], [-4.2, 5.94, 14.93], [4.2, 2.97, 14.93], [-2.1, 8.92, 17.04], [-2.1, 5.94, 17.04], [-4.2, 5.94, 19.14], [4.2, 2.97, 19.14], [-2.1, 8.92, 21.24], [-2.1, 5.94, 21.24], [-4.28, 5.97, 23.41], [-4.11, 8.91, 23.4], [-2.13, 8.93, 25.57], [-1.95, 5.99, 25.56], [-4.04, 5.9, 27.82], [4.12, 3.0, 27.25], [0.0, 0.22, 6.59], [-0.0, 2.88, 6.66], [2.1, 3.02, 8.51], [-6.3, 5.98, 8.44], [-0.0, 0.08, 10.81], [0.0, 2.87, 10.84], [2.1, 2.97, 12.83], [-6.3, 5.94, 12.83], [0.0, 0.0, 14.93], [0.0, 2.97, 14.93], [2.1, 2.97, 17.04], [-6.3, 5.94, 17.04], [0.0, 0.0, 19.14], [0.0, 2.97, 19.14], [2.1, 2.97, 21.24], [-6.3, 5.94, 21.24], [-8.36, 5.91, 23.31], [-0.1, 2.96, 23.28], [2.0, 2.92, 25.38], [-6.34, 5.91, 25.35], [8.21, 5.84, 27.81], [-0.09, 3.05, 27.37], [0.0, 6.17, 6.59], [-0.0, 8.83, 6.66], [2.1, 8.96, 8.51], [2.1, 5.98, 8.44], [-0.0, 6.03, 10.81], [0.0, 8.81, 10.84], [2.1, 8.92, 12.83], [2.1, 5.94, 12.83], [0.0, 5.94, 14.93], [0.0, 8.92, 14.93], [2.1, 8.92, 17.04], [2.1, 5.94, 17.04], [0.0, 5.94, 19.14], [0.0, 8.92, 19.14], [2.1, 8.92, 21.24], [2.1, 5.94, 21.24], [-0.04, 5.96, 23.32], [0.02, 8.92, 23.28], [2.08, 8.97, 25.42], [2.18, 5.92, 25.44], [-0.34, 5.77, 27.77], [-0.57, 9.07, 28.51], [4.2, 6.17, 6.59], [4.2, 8.83, 6.66], [-2.1, 3.02, 8.51], [6.31, 5.98, 8.44], [4.2, 6.03, 10.81], [4.21, 8.81, 10.84], [-2.1, 2.97, 12.83], [6.3, 5.94, 12.83], [4.2, 5.94, 14.93], [-4.2, 2.97, 14.93], [-2.1, 2.97, 17.04], [6.3, 5.94, 17.04], [4.2, 5.94, 19.14], [-4.2, 2.97, 19.14], [-2.1, 2.97, 21.24], [6.3, 5.94, 21.24], [4.14, 5.92, 23.32], [4.03, 8.92, 23.44], [-2.18, 2.98, 25.47], [6.15, 5.98, 25.87], [3.94, 5.76, 27.49], [4.05, 8.99, 27.54], [-3.0, 7.18, 47.17], [8.06, 5.7, 47.09], [1.46, 1.24, 47.11], [1.25, 6.49, 46.92], [-4.89, 5.87, 46.91], [3.41, 5.72, 46.91], [5.72, 4.78, 46.83], [-3.11, 4.35, 46.58], [-1.14, 5.82, 46.74], [1.25, 10.22, 46.57], [-3.05, 8.82, 45.48], [3.71, 7.31, 45.36], [-0.75, 1.03, 45.25], [3.17, 4.25, 45.23], [1.33, 2.42, 45.13], [1.33, 8.28, 45.24], [-0.5, 4.17, 45.06], [-4.92, 7.04, 44.95], [-1.0, 7.36, 45.0], [-2.57, 2.81, 44.95], [1.21, 10.1, 43.45], [3.79, 5.79, 43.34], [5.72, 4.17, 43.39], [-2.99, 4.51, 43.26], [-0.73, 5.71, 43.18], [7.68, 5.7, 43.17], [1.52, 6.94, 43.11], [1.18, 1.31, 42.98], [-5.26, 5.66, 42.99], [5.66, 7.25, 42.92], [1.07, 8.68, 41.49], [-0.49, 4.03, 41.45], [3.41, 4.42, 41.45], [-1.05, 7.23, 41.32], [-2.84, 9.01, 41.29], [-2.84, 3.12, 41.29], [-4.64, 7.23, 41.27], [-0.7, 10.36, 41.13], [-5.2, 4.04, 41.13], [1.64, 2.74, 41.09], [5.43, 7.24, 39.65], [-0.45, 5.67, 39.57], [1.53, 7.26, 39.57], [1.2, 0.98, 39.47], [3.46, 5.7, 39.37], [-4.95, 5.71, 39.37], [-2.7, 4.48, 39.27], [5.39, 4.14, 39.17], [7.37, 5.73, 39.17], [1.49, 4.16, 39.08], [-3.14, 2.72, 37.64], [-4.7, 7.37, 37.61], [-0.79, 6.98, 37.61], [-5.26, 4.17, 37.47], [1.35, 8.34, 37.45], [1.34, 2.34, 37.45], [-0.44, 10.11, 37.42], [3.5, 6.98, 37.29], [-1.0, 1.42, 37.28], [-2.56, 8.67, 37.25], [1.22, 4.16, 35.81], [-4.65, 5.75, 35.73], [-2.67, 4.14, 35.73], [5.4, 4.48, 35.63], [7.66, 5.7, 35.53], [-0.74, 5.7, 35.53], [-6.9, 6.92, 35.42], [1.18, 7.26, 35.32], [3.17, 5.66, 35.32], [-2.72, 7.24, 35.24], [1.04, 2.75, 33.74], [-0.42, 9.98, 33.75], [-5.01, 4.36, 33.83], [-1.04, 1.26, 33.58], [-2.85, 3.01, 33.64], [-2.82, 9.08, 33.63], [3.74, 7.23, 33.68], [-0.7, 4.49, 33.51], [3.26, 4.02, 33.49], [1.69, 8.66, 33.44], [-2.86, 7.33, 31.92], [-0.4, 11.55, 31.82], [1.57, 1.22, 31.97], [1.32, 7.04, 31.55], [-4.84, 5.74, 31.79], [3.63, 5.7, 31.7], [5.78, 4.49, 31.63], [-2.93, 4.2, 31.63], [-0.96, 5.67, 31.51], [1.73, 10.1, 31.33], [-3.19, 8.7, 30.03], [4.16, 7.64, 30.47], [-0.76, 0.89, 29.81], [3.24, 3.95, 30.22], [1.54, 2.42, 29.88], [2.07, 8.44, 29.87], [-0.16, 3.73, 30.68], [-4.89, 6.88, 29.76], [-2.1, 5.47, 29.11], [-2.26, 2.86, 29.77]], "relaxed_positions_A": [[-4.2, 6.17, 6.59], [-4.21, 8.83, 6.66], [-2.1, 8.96, 8.51], [-2.1, 5.98, 8.44], [-4.2, 6.03, 10.81], [-4.2, 8.81, 10.84], [-2.1, 8.92, 12.83], [-2.1, 5.94, 12.83], [-4.2, 5.94, 14.93], [4.2, 2.97, 14.93], [-2.1, 8.92, 17.04], [-2.1, 5.94, 17.04], [-4.2, 5.94, 19.14], [4.2, 2.97, 19.14], [-2.1, 8.92, 21.24], [-2.1, 5.94, 21.24], [-4.27, 5.98, 23.4], [-4.14, 8.93, 23.36], [-2.06, 8.92, 25.63], [-1.91, 6.0, 25.57], [-4.03, 5.91, 27.79], [4.13, 2.99, 27.2], [0.0, 0.22, 6.59], [-0.0, 2.88, 6.66], [2.1, 3.02, 8.51], [-6.3, 5.98, 8.44], [-0.0, 0.08, 10.81], [0.0, 2.87, 10.84], [2.1, 2.97, 12.83], [-6.3, 5.94, 12.83], [0.0, 0.0, 14.93], [0.0, 2.97, 14.93], [2.1, 2.97, 17.04], [-6.3, 5.94, 17.04], [0.0, 0.0, 19.14], [0.0, 2.97, 19.14], [2.1, 2.97, 21.24], [-6.3, 5.94, 21.24], [-8.36, 5.91, 23.32], [-0.09, 2.97, 23.26], [2.02, 2.91, 25.34], [-6.32, 5.94, 25.32], [8.24, 5.83, 27.81], [-0.1, 3.02, 27.35], [0.0, 6.17, 6.59], [-0.0, 8.83, 6.66], [2.1, 8.96, 8.51], [2.1, 5.98, 8.44], [-0.0, 6.03, 10.81], [0.0, 8.81, 10.84], [2.1, 8.92, 12.83], [2.1, 5.94, 12.83], [0.0, 5.94, 14.93], [0.0, 8.92, 14.93], [2.1, 8.92, 17.04], [2.1, 5.94, 17.04], [0.0, 5.94, 19.14], [0.0, 8.92, 19.14], [2.1, 8.92, 21.24], [2.1, 5.94, 21.24], [-0.04, 5.96, 23.33], [0.02, 8.93, 23.24], [2.09, 8.97, 25.39], [2.17, 5.95, 25.4], [-0.31, 5.74, 27.78], [-0.62, 9.05, 28.38], [4.2, 6.17, 6.59], [4.2, 8.83, 6.66], [-2.1, 3.02, 8.51], [6.31, 5.98, 8.44], [4.2, 6.03, 10.81], [4.21, 8.81, 10.84], [-2.1, 2.97, 12.83], [6.3, 5.94, 12.83], [4.2, 5.94, 14.93], [-4.2, 2.97, 14.93], [-2.1, 2.97, 17.04], [6.3, 5.94, 17.04], [4.2, 5.94, 19.14], [-4.2, 2.97, 19.14], [-2.1, 2.97, 21.24], [6.3, 5.94, 21.24], [4.13, 5.9, 23.31], [4.03, 8.93, 23.41], [-2.18, 2.97, 25.46], [6.19, 6.0, 25.9], [3.94, 5.77, 27.47], [4.05, 8.97, 27.5], [-3.0, 7.18, 47.18], [8.06, 5.7, 47.1], [1.47, 1.24, 47.12], [1.25, 6.49, 46.93], [-4.88, 5.87, 46.92], [3.42, 5.72, 46.92], [5.73, 4.77, 46.84], [-3.11, 4.35, 46.59], [-1.14, 5.82, 46.75], [1.26, 10.22, 46.58], [-3.05, 8.82, 45.49], [3.71, 7.31, 45.37], [-0.74, 1.03, 45.26], [3.18, 4.24, 45.24], [1.34, 2.42, 45.14], [1.33, 8.28, 45.25], [-0.5, 4.16, 45.07], [-4.92, 7.04, 44.96], [-0.99, 7.36, 45.01], [-2.57, 2.81, 44.96], [1.21, 10.1, 43.46], [3.79, 5.79, 43.35], [5.73, 4.17, 43.4], [-2.98, 4.51, 43.27], [-0.73, 5.7, 43.19], [7.68, 5.7, 43.18], [1.52, 6.93, 43.12], [1.18, 1.31, 42.99], [-5.25, 5.66, 43.01], [5.66, 7.25, 42.93], [1.08, 8.68, 41.5], [-0.49, 4.03, 41.46], [3.41, 4.42, 41.46], [-1.05, 7.23, 41.33], [-2.84, 9.0, 41.3], [-2.84, 3.12, 41.3], [-4.64, 7.23, 41.28], [-0.7, 10.36, 41.15], [-5.2, 4.04, 41.14], [1.65, 2.74, 41.11], [5.43, 7.24, 39.66], [-0.45, 5.67, 39.58], [1.53, 7.26, 39.58], [1.2, 0.97, 39.49], [3.46, 5.7, 39.38], [-4.94, 5.7, 39.38], [-2.69, 4.48, 39.28], [5.39, 4.14, 39.18], [7.37, 5.73, 39.18], [1.49, 4.16, 39.1], [-3.13, 2.71, 37.66], [-4.69, 7.37, 37.62], [-0.79, 6.98, 37.62], [-5.26, 4.17, 37.48], [1.36, 8.34, 37.46], [1.35, 2.33, 37.46], [-0.44, 10.11, 37.44], [3.51, 6.98, 37.3], [-0.99, 1.42, 37.29], [-2.56, 8.66, 37.26], [1.22, 4.16, 35.82], [-4.65, 5.74, 35.74], [-2.67, 4.14, 35.74], [5.41, 4.48, 35.64], [7.67, 5.7, 35.54], [-0.74, 5.7, 35.54], [-6.9, 6.92, 35.43], [1.19, 7.26, 35.34], [3.17, 5.65, 35.34], [-2.71, 7.24, 35.25], [1.06, 2.75, 33.75], [-0.42, 9.98, 33.74], [-5.02, 4.36, 33.81], [-1.05, 1.25, 33.58], [-2.85, 3.01, 33.64], [-2.81, 9.07, 33.63], [3.74, 7.23, 33.67], [-0.7, 4.5, 33.5], [3.26, 4.02, 33.49], [1.69, 8.65, 33.42], [-2.85, 7.32, 31.9], [-0.4, 11.55, 31.83], [1.58, 1.22, 31.95], [1.31, 7.03, 31.53], [-4.85, 5.72, 31.76], [3.62, 5.69, 31.69], [5.77, 4.49, 31.61], [-2.94, 4.17, 31.6], [-0.96, 5.65, 31.49], [1.7, 10.09, 31.29], [-3.19, 8.7, 30.02], [4.11, 7.63, 30.42], [-0.8, 0.87, 29.78], [3.24, 3.93, 30.19], [1.54, 2.41, 29.86], [2.02, 8.42, 29.83], [-0.17, 3.71, 30.63], [-4.88, 6.89, 29.72], [-2.1, 5.46, 29.07], [-2.27, 2.84, 29.73]], "largest_force_eV_per_A": 0.02}, "notes_on_the_results": {"warnings": ["Spin–orbit coupling may close or invert PbS's gap, so its edges may be out by a few tenths of an eV.", "In the slab of La₂O₃, the elements' potentials have shifted from the bulk's by amounts that differ by 0.32 eV, and their mean places its edges.", "The joined cell has rearranged, moving an atom of O in La₂O₃ by 2.3 Å, and another search could end elsewhere.", "The comparison with measurements had no search of the whole zone, and took every spin–orbit shift from r²SCAN, so it doesn't test how the edges of PbS are found here."]}, "run_times": ["structure search with the learned potential PET-MAD and D3 (188 atoms): 462 s on 16 vCPUs (AMD EPYC).", "r²SCAN+rVV10 potentials and edges of a bulk crystal in our DFT code, 2 runs (2 to 40 atoms): 5 to 14 s each on 16 vCPUs (AMD EPYC).", "HSE06 band edges of a bulk crystal in our DFT code (2 atoms): 8 s on 16 vCPUs (AMD EPYC).", "HSE06 band edges of a bulk crystal in our DFT code (40 atoms): 18 s on 60 vCPUs (AMD EPYC).", "r²SCAN+rVV10 relaxation of a slab in our DFT code, 5 runs (88 to 188 atoms): 47 to 1,494 s each on 16 vCPUs (AMD EPYC, Intel Xeon).", "r²SCAN+rVV10 single point of a slab in our DFT code, 5 runs (88 to 188 atoms): 32 to 309 s each on 16 vCPUs (AMD EPYC, Intel Xeon).", "HSE06 band edges of PbS, at listed points and over the zone, in our DFT code (2 atoms): 9 s on 16 vCPUs (AMD EPYC).", "HSE06 band edges of PbS over the zone, without and with spin–orbit coupling, each started from r²SCAN, in our DFT code (2 atoms): 54 s on 16 vCPUs (Intel Xeon).", "HSE06 band edges of La₂O₃, at listed points and over the zone, in our DFT code (40 atoms): 33 s on 16 vCPUs (AMD EPYC)."]}